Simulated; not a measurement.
{"formula": "Ba2GeS3F2", "space_group": "Pnma", "property": "lattice thermal conductivity", "of": {"temperature_K": 300}, "method": {"name": "the phonons' Boltzmann equation with three-phonon, four-phonon and isotope scattering, and wave-like tunnelling between branches, on forces from r²SCAN", "program": "The DFT code, phono3py 4.13 and FourPhonon 1.3, with our own scripts for the force constants", "known_error": "In our test of r²SCAN near 300 K on 44 crystals that are bonded in three dimensions, it lay typically 13% above single crystals' measured values and 50% above polycrystals', and one in ten was off by a factor of 2."}, "notes": ["The crystal is taken as perfectly ordered, and any mixing of its elements on one kind of site, as in a solid solution, would usually lower the conductivity, and greatly if their masses differ widely.", "The conductivity is a mean over directions, for the perfect lattice as it is at 0 K, whether or not that survives to this temperature.", "The force constants were fitted to the forces in 46 randomly displaced supercells, with Born charges found by perturbation theory with r²SCAN.", "The strongest bonds set the cubic forces' share, which says little of a loosely held atom.", "The carriers' medians are weighted by the heat that each mode carries, and that of the free path needn't be the product of the other two. These medians follow whichever modes still carry the heat, so more scattering can raise them.", "Branches are counted from the lowest at each wavevector.", "The phonons' mesh has 147 wavevectors, and a listed mode's share of the heat is that of all its equivalent wavevectors together. The modes nearest Γ also stand for the longer waves that the mesh misses, so their shares, and those of the lowest frequencies, depend on the mesh.", "Tunnelling between branches is in the conductivity, and is left out of the shares of the heat and of the medians.", "An element's sites are numbered in the order in which the structure lists them.", "Wavevectors q are in the reciprocal axes of the conventional cell.", "The remaining notes are on the crystal's structure and ground state.", "The gap in r²SCAN is typically 20 to 30% too narrow, by our tests."], "structure": {"cell": {"a": 6.12, "b": 18.855, "c": 6.389}, "sites": [["Ba", "8d", 0.2467, 0.0786, 0.0035], ["Ge", "4c", 0.3378, 0.25, 0.4035], ["S", "4c", 0.2163, 0.25, 0.0664], ["S", "8d", 0.2451, 0.1458, 0.5197], ["F", "8d", 0.0011, 0.0014, 0.7472]], "relaxed_in": "r²SCAN", "starting_structure": "a guess, made by putting other elements into another crystal's structure, and relaxing or resizing it with learned potentials"}, "values": {"conductivity_W_per_m_K": 2.8, "conductivity_by_axis_W_per_m_K": {"a": 3.6, "b": 2.5, "c": 2.3}, "isotopically_pure_conductivity_W_per_m_K": 2.8, "conductivity_in_100_nm_grains_W_per_m_K": 1.8, "conductivity_by_axis_within_one_100_nm_grain_W_per_m_K": {"a": 2.5, "b": 1.4, "c": 1.5}, "frequency_below_which_heat_is_carried_in_100_nm_grains_cm-1": {"50%": 50, "90%": 190}, "percent_of_heat_by_the_lowest_three_branches_in_100_nm_grains": 43, "lattice_thermal_diffusivity_mm2_per_s": 1.7, "isochoric_heat_capacity_MJ_per_m3_K": 1.65, "heat_carriers": {"median_free_path_nm": 46, "median_speed_km_per_s": 2.2, "median_lifetime_ps": 16, "percent_of_heat_capacity_that_carries_half_the_heat": 0.57}, "frequency_below_which_heat_is_carried_cm-1": {"50%": 40, "90%": 106}, "percent_of_heat_by_frequency_cm-1": {"0 to 25": 21, "25 to 50": 42, "50 to 75": 21, "75 to 100": 5, "100 to 125": 3, "125 to 150": 1, "150 to 175": 0, "175 to 200": 1, "200 to 225": 2, "over 225": 4}, "percent_of_heat_by_branch": {"1": 18, "2": 21, "3": 11, "4": 16, "5": 11, "6": 3, "7 to 96": 21}, "modes_that_carry_the_most_heat": [{"branch": 4, "at": "q = (0, 1/3, 0)", "equivalent_wavevectors": 2, "frequency_cm-1": 27, "speed_km_per_s": 4.4, "lifetime_ps": 81, "percent_of_heat": 7.2}, {"branch": 2, "at": "q = (0, 0, 1/7)", "equivalent_wavevectors": 2, "frequency_cm-1": 17, "speed_km_per_s": 2.3, "lifetime_ps": 120, "percent_of_heat": 3.7}, {"branch": 1, "at": "q = (1/7, 0, 0)", "equivalent_wavevectors": 2, "frequency_cm-1": 18, "speed_km_per_s": 2.3, "lifetime_ps": 100, "percent_of_heat": 3.5}, {"branch": 4, "at": "q = (1/7, 0, 1/7)", "equivalent_wavevectors": 4, "frequency_cm-1": 43, "speed_km_per_s": 3.8, "lifetime_ps": 22, "percent_of_heat": 3.2}, {"branch": 5, "at": "q = (1/7, 1/3, 1/7)", "equivalent_wavevectors": 8, "frequency_cm-1": 50, "speed_km_per_s": 3.7, "lifetime_ps": 13, "percent_of_heat": 3.2}, {"branch": 5, "at": "q = (1/7, 1/3, 0)", "equivalent_wavevectors": 4, "frequency_cm-1": 43, "speed_km_per_s": 4.1, "lifetime_ps": 19, "percent_of_heat": 3.1}, {"branch": 3, "at": "q = (1/7, 0, 0)", "equivalent_wavevectors": 2, "frequency_cm-1": 34, "speed_km_per_s": 4.2, "lifetime_ps": 28, "percent_of_heat": 2.9}, {"branch": 2, "at": "q = (0, 1/3, 1/7)", "equivalent_wavevectors": 4, "frequency_cm-1": 23, "speed_km_per_s": 2.4, "lifetime_ps": 46, "percent_of_heat": 2.5}], "heat_capacity_weighted_anharmonic_linewidth_percent_of_frequency": 1.9, "cubic_forces_at_classical_thermal_displacements_percent_of_harmonic": 20, "four_phonon_percent_of_heat_carrying_phonons_scattering": 6, "tunnelling_percent_of_conductivity": 7}, "ground_state": {"method": "r²SCAN", "program": "dft", "energy_above_hull_meV_per_atom": 0, "magnetic_order": "none"}, "notes_on_the_results": {"notes": ["The conductivity would be 7% higher without four-phonon scattering, and unchanged in the relaxation-time approximation.", "Our own correction for the longest sound waves, which phono3py's mesh samples poorly, gives 17% of the conductivity.", "The grains' walls are taken to scatter every phonon. The conductivity in grains includes 0.18 W/(m K) of tunnelling, which was calculated again with the walls' scattering added to the modes' widths. The values by axis within one grain include tunnelling.", "Tunnelling isn't calculated again for the mean values without four-phonon scattering and with one isotope of each element, but is held at 0.18 W/(m K).", "By the fitted force constants, the lowest optical mode at Γ is 34 cm⁻¹, moving the atoms mostly along c, with 82% of its kinetic energy on Ba and 11% on F; and the lowest mode of the waves that double the cell, at q = (0, 1/2, 0), is 20 cm⁻¹, moving the atoms mostly along c, with 62% of its kinetic energy on Ba, 18% on S (12% on S2) and 12% on Ge. Under 40 cm⁻¹ the fit can be off by tens of cm⁻¹, and can hide a weak instability. A mode can be low because its atoms are heavy, so these shares needn't show which atom is held most loosely.", "A separate calculation of its harmonic spectrum, by frozen waves, found no imaginary mode at its own wavevectors."]}, "run_times": {"this_property": ["Drawing of randomly displaced supercells: 2 s on 4 vCPUs (AMD EPYC).", "r²SCAN single point, 50 runs: from 9 s (96 atoms, 2 k-points) to 40 s (160 atoms, 2 k-points) on 16 vCPUs (AMD EPYC), summing to 16 min.", "r²SCAN DFPT permittivity and Born charges with their ground state (32 atoms, 12 k-points, further k-points of its own for the field's response): 19 s on 16 vCPUs (AMD EPYC).", "phono3py and FourPhonon, phonon Boltzmann transport with three-phonon scattering and randomly sampled four-phonon processes, after a fit of force constants to given forces (32 atoms, 147 three-phonon q-points): 11 min on 16 vCPUs (AMD EPYC).", "Together these used 7.5 vCPU-hours."]}}